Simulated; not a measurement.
{"series": "On LaF₃(0001), one La atom takes one N₂H₄ after another", "what_changes": "their number", "about": "These values are gathered from the members' own records, and the series may have further members that aren't given here. A pair of members is compared in the methods that have both. The methods disagree on it if two put it in opposite orders, each by more than any stated margin, and it's otherwise too close to tell if one is within that margin. Signs are counted likewise. A percentage is null where the mean size is within the margin. Agreement between methods doesn't show that they're right.", "quantities": [{"quantity": "the energy of the whole removal from this site, in eV", "methods_and_checks": ["A model of a step in thermal atomic layer etching. Materials and reagents are varied systematically, so this pair needn't be a known or workable etch. Each value is the energy of its equation's right side less the left, so a large positive one is a very unfavourable step. What isn't in square brackets is a gas. Each gas is the one written molecule, though some would condense or form dimers, as those of Al and Ga do strongly. Plane-wave PAW DFT, with no zero-point terms. Learned potentials proposed the structures, r²SCAN+rVV10 converged them, and any other method is a single point on those. RPBE has no dispersion term, so can put a state that dispersion binds, as it does a large adsorbed molecule, far too high. This sort of step hasn't been checked against measurements on surfaces. With two or more ligands on the atom, one search alone can miss a far lower form. "], "members": [{"member": "1", "note": "[surface] + N₂H₄ → [vacancy] + LaF₃(N₂H₄).", "r²SCAN+rVV10": 5.21, "HSE06-D3(BJ)": 4.82, "rev-vdW-DF2": 4.31, "RPBE": 2.3, "ωB97M-V": 5.4}, {"member": "2", "note": "[surface] + 2 N₂H₄ → [vacancy] + LaF₃(N₂H₄)₂.", "r²SCAN+rVV10": 4.18, "HSE06-D3(BJ)": 3.87, "rev-vdW-DF2": 3.38, "RPBE": 1.77, "ωB97M-V": 4.39}], "agreement": {"margin": 0.03, "all methods but RPBE": {"on_each_member's_sign": {"agree": 2, "disagree": 0}, "on_each_pair's_order": {"agree": 1, "disagree": 0}}, "all methods": {"on_each_member's_sign": {"agree": 2, "disagree": 0}, "on_each_pair's_order": {"agree": 1, "disagree": 0}}, "HSE06-D3(BJ) against r²SCAN+rVV10": {"on_each_member's_sign": {"agree": 2, "disagree": 0}, "on_each_pair's_order": {"agree": 1, "disagree": 0}, "mean_difference": -0.35, "mean_absolute_difference_as_percent_of_the_mean_size": 7.5, "mean_absolute_difference_in_changes_between_members_as_percent_of_their_mean_size": 7.8}, "rev-vdW-DF2 against r²SCAN+rVV10": {"on_each_member's_sign": {"agree": 2, "disagree": 0}, "on_each_pair's_order": {"agree": 1, "disagree": 0}, "mean_difference": -0.85, "mean_absolute_difference_as_percent_of_the_mean_size": 18.1, "mean_absolute_difference_in_changes_between_members_as_percent_of_their_mean_size": 9.7}, "ωB97M-V against r²SCAN+rVV10": {"on_each_member's_sign": {"agree": 2, "disagree": 0}, "on_each_pair's_order": {"agree": 1, "disagree": 0}, "mean_difference": 0.2, "mean_absolute_difference_as_percent_of_the_mean_size": 4.3, "mean_absolute_difference_in_changes_between_members_as_percent_of_their_mean_size": 1.9}, "RPBE against r²SCAN+rVV10": {"on_each_member's_sign": {"agree": 2, "disagree": 0}, "on_each_pair's_order": {"agree": 1, "disagree": 0}, "mean_difference": -2.66, "mean_absolute_difference_as_percent_of_the_mean_size": 56.7, "mean_absolute_difference_in_changes_between_members_as_percent_of_their_mean_size": 48.5}}}, {"quantity": "the energy of the whole removal from the bulk crystal, in eV", "methods_and_checks": ["A model of a step in thermal atomic layer etching. Materials and reagents are varied systematically, so this pair needn't be a known or workable etch. Each value is the energy of its equation's right side less the left, so a large positive one is a very unfavourable step. What isn't in square brackets is a gas. Each gas is the one written molecule, though some would condense or form dimers, as those of Al and Ga do strongly. Plane-wave PAW DFT, with no zero-point terms. Learned potentials proposed the structures, r²SCAN+rVV10 converged them, and any other method is a single point on those. RPBE has no dispersion term, so can put a state that dispersion binds, as it does a large adsorbed molecule, far too high. This sort of step hasn't been checked against measurements on surfaces. With two or more ligands on the atom, one search alone can miss a far lower form. "], "members": [{"member": "1", "note": "[La's share of the crystal] + N₂H₄ → LaF₃(N₂H₄).", "r²SCAN+rVV10": 3.48, "HSE06-D3(BJ)": 3.35, "rev-vdW-DF2": 2.92, "RPBE": 1.64, "ωB97M-V": 3.63}, {"member": "2", "note": "[La's share of the crystal] + 2 N₂H₄ → LaF₃(N₂H₄)₂.", "r²SCAN+rVV10": 2.44, "HSE06-D3(BJ)": 2.41, "rev-vdW-DF2": 1.99, "RPBE": 1.11, "ωB97M-V": 2.62}], "agreement": {"margin": 0.03, "all methods but RPBE": {"on_each_member's_sign": {"agree": 2, "disagree": 0}, "on_each_pair's_order": {"agree": 1, "disagree": 0}}, "all methods": {"on_each_member's_sign": {"agree": 2, "disagree": 0}, "on_each_pair's_order": {"agree": 1, "disagree": 0}}, "HSE06-D3(BJ) against r²SCAN+rVV10": {"on_each_member's_sign": {"agree": 2, "disagree": 0}, "on_each_pair's_order": {"agree": 1, "disagree": 0}, "mean_difference": -0.08, "mean_absolute_difference_as_percent_of_the_mean_size": 2.7, "mean_absolute_difference_in_changes_between_members_as_percent_of_their_mean_size": 9.6}, "rev-vdW-DF2 against r²SCAN+rVV10": {"on_each_member's_sign": {"agree": 2, "disagree": 0}, "on_each_pair's_order": {"agree": 1, "disagree": 0}, "mean_difference": -0.505, "mean_absolute_difference_as_percent_of_the_mean_size": 17.1, "mean_absolute_difference_in_changes_between_members_as_percent_of_their_mean_size": 10.6}, "ωB97M-V against r²SCAN+rVV10": {"on_each_member's_sign": {"agree": 2, "disagree": 0}, "on_each_pair's_order": {"agree": 1, "disagree": 0}, "mean_difference": 0.165, "mean_absolute_difference_as_percent_of_the_mean_size": 5.6, "mean_absolute_difference_in_changes_between_members_as_percent_of_their_mean_size": 2.9}, "RPBE against r²SCAN+rVV10": {"on_each_member's_sign": {"agree": 2, "disagree": 0}, "on_each_pair's_order": {"agree": 1, "disagree": 0}, "mean_difference": -1.58, "mean_absolute_difference_as_percent_of_the_mean_size": 53.5, "mean_absolute_difference_in_changes_between_members_as_percent_of_their_mean_size": 49.0}}}]}